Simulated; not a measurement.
{"formula": "Sr2Ni4Ga3Ge", "space_group": "P-4m2", "property": "orbital make-up of the electronic states", "method": {"name": "r²SCAN, with Löwdin's projections of the states", "program": "our DFT code", "known_error": "In our tests on 61 crystals, our DFT code and VASP agreed within 0.05 eV on a centre and 1 point on a share nine times in ten, but another choice of orbitals often changes a share by 10 to 60% of itself, and typically moves a centre by 0.1 eV, or by 0.3 for an early metal's d and 0.7 for a metal's p."}, "notes": ["Our DFT code projects the states on free atoms' orbitals, made orthogonal by Löwdin's method, and our own script averages over energy, so counts and shares are approximate.", "A shell's centre is the mean energy of the middle 80% of its filled states, over all its element's atoms, and its marks are the means around their 10% and 90% points. Its count includes its share of the bonds, so a formally empty shell has one too.", "Energies are from the Fermi level, and states are counted down to −12 eV, or −17 for Ga 4s, Ga 4p, Ge 4s and Ge 4p. A shell may have gaps between its marks, so its centre is a mean and needn't be a level. Weight in a distant band can pull a mark far out, and the centre too.", "Densities of states are of both spins, and are converged to about 5%, except beside narrow peaks and in dips. Those at the Fermi level are averaged over about 0.1 eV, so beside a steep edge they take in its tail.", "The rest of the states lies in shells that aren't named, such as most elements' outer s, or in no orbital, as between the atoms. Most metals' empty p shells aren't projected on, so their neighbours' counts and shares take in part of that weight.", "The empty d shell of Sr is projected on for the shares, and not for the counts.", "The d shell of Sr is wide enough to take in part of the neighbours' states, so its weight at the Fermi level can be too high."], "values": {"filled_shells": {"Ni 3d": {"electrons_per_atom": 8.9, "centre_eV": -1.77, "lower_mark_eV": -2.8, "upper_mark_eV": -0.9}, "Ga 4s": {"electrons_per_atom": 1.4, "centre_eV": -6.49, "lower_mark_eV": -8.2, "upper_mark_eV": -2.5}, "Ga 4p": {"electrons_per_atom": 2.5, "centre_eV": -2.57, "lower_mark_eV": -5.5, "upper_mark_eV": -0.5}, "Ge 4s": {"electrons_per_atom": 1.5, "centre_eV": -8.61, "lower_mark_eV": -10.3, "upper_mark_eV": -3.7}, "Ge 4p": {"electrons_per_atom": 3.1, "centre_eV": -3.03, "lower_mark_eV": -6.3, "upper_mark_eV": -0.5}}, "states_at_the_fermi_level_per_eV_per_atom": 0.58, "mean_states_per_eV_per_atom_in_ranges_from_the_fermi_level": {"−1.5 to 0 eV": 0.98, "−0.3 to 0 eV": 0.69, "0 to 0.3 eV": 0.54, "0 to 1.5 eV": 0.46}, "shares_at_the_fermi_level_percent": {"Ni 3d": 45, "Ga 4p": 22, "Sr 4d": 14, "Ge 4p": 9, "Ga 4s": 3, "the rest": 7}, "states_at_the_fermi_level_per_eV_per_atom_of_its_element": {"Sr 4d": 0.39, "Ni 3d": 0.64, "Ga 4s": 0.064, "Ga 4p": 0.42, "Ge 4s": 0.027, "Ge 4p": 0.54}}, "structure": {"cell": {"a": 4.248, "c": 9.71}, "sites": [["Sr", "2g", 0, 0.5, 0.2454], ["Ni", "1a", 0, 0, 0], ["Ni", "1b", 0.5, 0.5, 0], ["Ni", "2g", 0, 0.5, 0.6227], ["Ga", "1c", 0.5, 0.5, 0.5], ["Ga", "2g", 0, 0.5, 0.8824], ["Ge", "1d", 0, 0, 0.5]], "relaxed_in": "r²SCAN", "starting_structure": "a guess, made by putting other elements into a known structure and scaling its cell"}, "ground_state": {"method": "r²SCAN", "program": "our DFT code", "energy_above_hull_meV_per_atom": 81, "magnetic_order": "none"}, "notes_on_the_results": {"notes": ["Within 1.5 eV of the Fermi level the density of states, per eV and atom and averaged over about 0.1 eV, is highest (4.18) at the lower end of that range. Within 1.5 eV of the Fermi level it is lowest (0.37) at +1.25 eV."]}, "run_times": {"this_property": ["Our DFT code, r²SCAN single point with density of states, 2 runs (10 atoms, 324 k-points, 1,792-point k-mesh for the density of states): 39 to 40 s each on 16 vCPUs (AMD EPYC).", "Of these, the runs added for the analysis of the shells (methods run: r²SCAN) used 11 vCPU-minutes.", "Of these, the runs added for the analysis of the Fermi level (methods run: r²SCAN) used 10 vCPU-minutes.", "A calculation may also rest on runs that weren't added for it."]}}